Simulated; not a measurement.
{"series": "Adsorption of single atoms on Ge(100)-(2×1), with one H on each dimer atom", "what_changes": "the element", "about": "These values are gathered from the members' own records, and the series may have further members that aren't given here. A pair of members is compared in the methods that have both. The methods disagree on it if two put it in opposite orders, each by more than any stated margin, and it's otherwise too close to tell if one is within that margin. Signs are counted likewise. A percentage is null where the mean size is within the margin. Agreement between methods doesn't show that they're right.", "quantities": [{"quantity": "adsorption energy, in eV", "methods_and_checks": ["Plane-wave PAW DFT, with one adsorbate in a periodic slab's cell. A learned potential proposed the poses, r²SCAN+rVV10 relaxed the best, and the other functionals took its lowest structure, which they relaxed again on metals and left as it was elsewhere, so another form may be lower in them. Each value is for the lowest structure found in which the adsorbate stays whole, counted from the clean slab and the free adsorbate, and is negative for binding. A member that reacted in every start, or in effect in its lowest structure, is missing. Reactions weren't searched for and no barrier was calculated, so a member with no remark on a lower product may be only metastable too. Members can also differ in their cell, as each one's coverage shows, and unlike surfaces in their slab's thickness and in how fully they're ended."], "members": [{"member": "H", "note": "0.8 per nm²; H bonded to the surface's Ge at 1.54 Å, with 1 Ge–Ge bond of the slab opened; the search also met a lower product of a reaction, at -1.53 eV in r²SCAN+rVV10; its class is unchecked against measurements", "r²SCAN+rVV10": -1.35, "rev-vdW-DF2": -1.43, "RPBE-D3": -1.38, "HSE06-D3": -1.28, "ωB97M-V": -1.37}, {"member": "N", "note": "0.8 per nm²; N bonded to the surface's Ge at 1.82 Å, with 1 Ge–Ge bond of the slab opened; the search also met a lower product of a reaction, at -3.84 eV in r²SCAN+rVV10; its class is unchecked against measurements", "r²SCAN+rVV10": -3.26, "rev-vdW-DF2": -3.6, "RPBE-D3": -3.43, "HSE06-D3": -3.17, "ωB97M-V": -3.02}, {"member": "O", "note": "0.8 per nm²; O bonded to the surface's Ge at 1.79 Å, with 1 Ge–Ge bond of the slab opened; the search also met a lower product of a reaction, at -5.34 eV in r²SCAN+rVV10; its class is unchecked against measurements", "r²SCAN+rVV10": -5.31, "rev-vdW-DF2": -5.46, "RPBE-D3": -5.1, "HSE06-D3": -5.09, "ωB97M-V": -5.27}, {"member": "F", "note": "0.8 per nm²; F bonded to the surface's Ge at 1.78 Å, with 1 Ge–Ge bond of the slab opened; its class is unchecked against measurements", "r²SCAN+rVV10": -3.18, "rev-vdW-DF2": -3.35, "RPBE-D3": -3.12, "HSE06-D3": -2.98, "ωB97M-V": -3.12}, {"member": "Cl", "note": "0.8 per nm²; Cl bonded to the surface's Ge at 2.45 Å; this state may have a partly filled band, so its energy may depend more than usual on the coverage; its class is unchecked against measurements; its own record has a doubt", "r²SCAN+rVV10": -1.76, "rev-vdW-DF2": -2.01, "RPBE-D3": -1.84, "HSE06-D3": -1.53}], "agreement": {"margin": 0.05, "all methods": {"on_each_member's_sign": {"agree": 5, "disagree": 0}, "on_each_pair's_order": {"agree": 9, "disagree": 1}}, "rev-vdW-DF2 against r²SCAN+rVV10": {"on_each_member's_sign": {"agree": 5, "disagree": 0}, "on_each_pair's_order": {"agree": 10, "disagree": 0}, "mean_difference": -0.198, "mean_absolute_difference_as_percent_of_the_mean_size": 6.7, "mean_absolute_difference_in_changes_between_members_as_percent_of_their_mean_size": 6.6}, "RPBE-D3 against r²SCAN+rVV10": {"on_each_member's_sign": {"agree": 5, "disagree": 0}, "on_each_pair's_order": {"agree": 10, "disagree": 0}, "mean_difference": -0.002, "mean_absolute_difference_as_percent_of_the_mean_size": 3.7, "mean_absolute_difference_in_changes_between_members_as_percent_of_their_mean_size": 9.6}, "HSE06-D3 against r²SCAN+rVV10": {"on_each_member's_sign": {"agree": 5, "disagree": 0}, "on_each_pair's_order": {"agree": 10, "disagree": 0}, "mean_difference": 0.162, "mean_absolute_difference_as_percent_of_the_mean_size": 5.5, "mean_absolute_difference_in_changes_between_members_as_percent_of_their_mean_size": 4.8}, "ωB97M-V against r²SCAN+rVV10": {"on_each_member's_sign": {"agree": 4, "disagree": 0}, "on_each_pair's_order": {"agree": 5, "disagree": 1}, "mean_difference": 0.08, "mean_absolute_difference_as_percent_of_the_mean_size": 2.7, "mean_absolute_difference_in_changes_between_members_as_percent_of_their_mean_size": 6.7}}}]}